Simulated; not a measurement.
{"material": "F-43m HoNiSb(100) on Pnnm RuAs₂(101)", "family": "junctions of semiconductors and insulators", "design": {"substrate": "RuAs2", "film": "HoNiSb", "fit": 1}, "method": "One abrupt interface between two stoichiometric slabs in vacuum, at 0 K, with the film strained to the substrate. Indices are on the axes of each space group's standard setting. Each crystal was relaxed beforehand in r²SCAN+rVV10 in VASP. The learned potential PET-MAD ranked its faces and endings, and with D3 chose the arrangement, and but for magnetic metals and some other magnets set the film's thinning and inner displacements and each slab's far face, which DFT holds as they are. r²SCAN+rVV10 in our DFT code (PAW, 480 eV, dipole correction) relaxed up to 6 Å on each side of the interface, and the same atoms of each slab alone, for up to three pairs of endings. The values are those of the pair with the highest work of separation less the cost of its two cuts, which is the potential's less what the bare slabs gain in DFT. Band edges are those of the unstrained bulk crystals in HSE06, plus any spin–orbit shift from r²SCAN in VASP, lined up by the atoms' potentials in each slab's middle, and followed to the interface along any field there.", "check_against_measurements": {"summary": "The valence offsets were compared with published measurements on 103 pairs, whatever face was measured, and the conduction offsets on 40, many of them derived from measured gaps. They were 0.91 and 0.93 eV off (root mean square). Half of the valence offsets were within 0.38 eV, but 19 missed by over 1 eV, and the worst by 3.9 eV. Sorted afterwards, those with a face that is said to be made neutral by a partly filled plane, or with a warning of a field, did no better than predicting no change, and those with a gap of over 6 eV were about 1.2 eV off. The work and the dipole are unchecked. About a fifth of the library was added after this comparison: most of its magnets, ordered alloys and semimetals, every crystal of over 24 atoms, and those with Pr, Nd or a noble gas.", "properties": {"valence offset": {"bar": "missed, with a mean error in a change of 0.92 eV, against a bar of 0.35 and 1.76 for predicting no change", "least_change_taken_as_resolved": "0.95 eV"}, "conduction offset": {"bar": "missed, with a mean error in a change of 0.70 eV, against a bar of 0.35 and 1.42 for predicting no change", "least_change_taken_as_resolved": "0.95 eV"}}}, "known_limit": "Where our DFT code holds a lanthanide's 4f shell in the core, it uses pslibrary's PAW files with an added f projector. That projector was set by agreement with VASP, so a repeat in VASP isn't wholly independent.", "warnings": ["The 4f electrons of Ho are held in the core, as for a trivalent atom, by pslibrary's PAW files with an added f projector that was set by agreement with VASP.", "Nothing tests how far the two crystals would react in time, or whether this interface could be grown. Other faces, endings or oxygen contents can give very different values."], "caution": "Some of these results are doubtful; see the notes after them.", "substrate": {"formula": "RuAs2", "space_group": "Pnnm", "lattice_lengths_A": [5.427, 6.193, 2.992], "face": "(101)", "cells_in_the_ending": 1, "outer_planes_before_relaxing": "As₂, Ru₂ at 0.4 Å, As₂ at 0.9 Å, As₂ at 2.6 Å", "on_the_relaxed_bare_face": "each element's outermost atom lies at a depth of 0.0 Å for As and 0.4 Å for Ru", "hse06_gap_eV": 1.0, "r2scan_rvv10_gap_without_spin_orbit_coupling_eV": 0.62, "spin_orbit_coupling_included": true, "bare_ionisation_energy_eV": 5.31, "bare_electron_affinity_eV": 4.31}, "film": {"formula": "HoNiSb", "space_group": "F-43m", "lattice_lengths_A": [6.273, 6.273, 6.273], "face": "(100)", "cells_in_the_ending": 2, "outer_planes_before_relaxing": "Ni, Ho₂Sb₂ at 1.6 Å", "on_the_relaxed_bare_face": "each element's outermost atom lies at a depth of 0.0 Å for Ni, 1.1 Å for Sb and 1.2 Å for Ho", "note": "The lattice lengths are the unstrained crystal's, and the bare levels the strained film's.", "hse06_gap_eV": 0.41, "r2scan_rvv10_gap_without_spin_orbit_coupling_eV": 0.39, "spin_orbit_coupling_included": true, "bare_ionisation_energy_eV": 3.8, "bare_electron_affinity_eV": 3.38}, "fit": "2 cells of HoNiSb(100) on 1 of RuAs₂(101), with [001] along [010], in 38.4 Å² and 102 atoms; the film is strained by −1.2% and −1.3% in the plane and +0.8% along its normal", "values": {"valence_offset_eV": 0.2, "conduction_offset_eV": -0.38, "work_of_separation_J_per_m2": 2.41, "shortest_distance_across_A": 2.37, "interface_dipole_eV": -1.31, "alignment": "straddling (type I), with the lower conduction edge in HoNiSb and the higher valence edge in HoNiSb"}, "standard_errors": {}, "definitions": {"valence_offset_eV": "The film's valence edge less the substrate's.", "conduction_offset_eV": "The film's conduction edge less the substrate's.", "work_of_separation_J_per_m2": "The energy to part the interface into two relaxed slabs, with the film still strained.", "shortest_distance_across_A": "The shortest distance between an atom of the substrate and one of the film.", "interface_dipole_eV": "How far joining raises the film's levels against the substrate's, from where a common vacuum level puts them."}, "search": ["the learned potential PET-MAD, with D3's dispersion, relaxed 32 placings, and has a work of separation of 2.60 J/m² for this one", "RuAs₂ ends, before relaxing and in one cell of its face, in As₂, Ru₂ at 0.4 Å, As₂ at 0.9 Å, As₂ at 2.6 Å", "HoNiSb(100) is made neutral by a partly filled outer plane, and ends, before relaxing and in 2 cells of its face, in Ni, Ho₂Sb₂ at 1.6 Å", "the potential has no spin, and was given Y in place of Ho"], "other_endings": [], "bonding": "shortest distance across 2.37 Å (Ni–As, the film's atom first); contacts within 1.17 times their covalent radii and 0.7 Å of both atoms' shortest: Ni–As 7.8 per nm² at 2.37–2.79 Å, Ni–Ru 5.2 per nm² at 2.76–2.78 Å, Ho–Ru 5.2 per nm² at 2.90–2.95 Å, Ho–As 5.2 per nm² at 3.09–3.12 Å", "structure": {"cell_A": [[6.193, 0.0, 0.0], [0.0, 6.197, 0.0], [0.0, 0.0, 61.44]], "symbols": "As As Ru Ru As As As As Ru Ru As As As As Ru Ru As As As As Ru Ru As As As As Ru Ru As As As As Ru Ru As As As As Ru Ru As As As As Ru Ru As As As As Ru Ru As As Ni Ho Sb Ho Sb Ni Ni Ho Sb Ho Sb Ni Ni Ho Sb Ho Sb Ni Ni Ho Sb Ho Sb Ni Ni Ho Sb Ho Sb Ni Ni Ho Sb Ho Sb Ni Ni Ho Sb Ho Sb Ni Ni Ho Sb Ho Sb Ni", "substrate_atoms": 54, "positions_from_the_learned_potential_A": [[2.25, 4.58, 6.85], [0.85, 1.48, 6.86], [0.07, 5.45, 7.33], [3.03, 2.35, 7.33], [3.94, 0.09, 7.44], [5.35, 3.19, 7.44], [2.27, 3.12, 9.42], [0.83, 0.02, 9.42], [6.18, 3.92, 9.85], [3.11, 0.82, 9.85], [3.94, 4.77, 10.25], [5.35, 1.67, 10.25], [2.27, 1.66, 12.0], [0.83, 4.76, 12.0], [0.0, 2.47, 12.44], [3.1, 5.57, 12.44], [3.92, 3.28, 12.89], [5.37, 0.18, 12.89], [2.27, 0.21, 14.62], [0.83, 3.31, 14.62], [0.0, 1.02, 15.06], [3.1, 4.12, 15.06], [3.92, 1.83, 15.51], [5.37, 4.93, 15.51], [2.27, 4.97, 17.24], [0.83, 1.87, 17.24], [0.0, 5.78, 17.68], [3.1, 2.68, 17.68], [3.92, 0.39, 18.13], [5.37, 3.49, 18.13], [2.27, 3.52, 19.86], [0.83, 0.42, 19.86], [0.0, 4.33, 20.3], [3.1, 1.23, 20.3], [3.92, 5.14, 20.75], [5.37, 2.04, 20.75], [2.27, 2.08, 22.48], [0.83, 5.18, 22.48], [0.0, 2.89, 22.92], [3.1, 5.99, 22.92], [3.92, 3.7, 23.37], [5.37, 0.6, 23.37], [2.26, 0.62, 25.1], [0.83, 3.7, 25.11], [0.01, 1.44, 25.52], [3.09, 4.54, 25.52], [3.93, 2.23, 25.97], [5.36, 5.35, 25.96], [2.28, 5.31, 27.81], [0.88, 2.14, 27.84], [6.17, 6.12, 28.08], [3.14, 3.02, 28.1], [3.95, 0.78, 28.67], [5.37, 3.87, 28.52], [4.44, 1.31, 54.59], [6.06, 2.91, 53.35], [2.91, 2.85, 53.37], [2.84, 5.9, 53.35], [5.99, 5.96, 53.37], [4.45, 4.41, 51.75], [1.35, 1.31, 51.75], [5.99, 5.96, 50.18], [2.89, 5.95, 50.18], [2.9, 2.85, 50.18], [6.0, 2.86, 50.18], [4.45, 1.3, 48.59], [1.35, 4.4, 48.59], [5.99, 2.85, 47.01], [2.9, 2.85, 47.01], [2.9, 5.95, 47.01], [5.99, 5.95, 47.01], [4.45, 4.4, 45.43], [1.35, 1.3, 45.43], [5.99, 5.95, 43.85], [2.9, 5.95, 43.85], [2.9, 2.85, 43.85], [5.99, 2.85, 43.85], [4.45, 1.3, 42.27], [1.35, 4.4, 42.27], [5.99, 2.85, 40.69], [2.9, 2.85, 40.69], [2.9, 5.95, 40.69], [5.99, 5.95, 40.69], [4.45, 4.4, 39.11], [1.35, 1.3, 39.11], [5.99, 5.95, 37.53], [2.9, 5.95, 37.53], [2.9, 2.85, 37.53], [5.99, 2.85, 37.53], [4.45, 1.3, 35.95], [1.35, 4.4, 35.95], [6.0, 2.86, 34.4], [2.9, 2.84, 34.32], [2.89, 5.95, 34.38], [5.98, 5.96, 34.32], [4.42, 4.4, 32.76], [1.36, 1.26, 32.75], [5.8, 6.09, 31.02], [2.72, 5.76, 31.24], [3.04, 2.66, 30.99], [6.08, 2.94, 31.35], [1.24, 4.31, 29.66]], "relaxed_positions_A": [[2.25, 4.58, 6.85], [0.85, 1.48, 6.86], [0.07, 5.45, 7.33], [3.03, 2.35, 7.33], [3.94, 0.09, 7.44], [5.35, 3.19, 7.44], [2.27, 3.12, 9.42], [0.83, 0.02, 9.42], [6.18, 3.92, 9.85], [3.11, 0.82, 9.85], [3.94, 4.77, 10.25], [5.35, 1.67, 10.25], [2.27, 1.66, 12.0], [0.83, 4.76, 12.0], [0.0, 2.47, 12.44], [3.1, 5.57, 12.44], [3.92, 3.28, 12.89], [5.37, 0.18, 12.89], [2.27, 0.21, 14.62], [0.83, 3.31, 14.62], [0.0, 1.02, 15.06], [3.1, 4.12, 15.06], [3.92, 1.83, 15.51], [5.37, 4.93, 15.51], [2.27, 4.97, 17.24], [0.83, 1.87, 17.24], [0.0, 5.78, 17.68], [3.1, 2.68, 17.68], [3.92, 0.39, 18.13], [5.37, 3.49, 18.13], [2.27, 3.52, 19.86], [0.83, 0.42, 19.86], [0.0, 4.33, 20.3], [3.1, 1.23, 20.3], [3.92, 5.14, 20.75], [5.37, 2.04, 20.75], [2.27, 2.08, 22.48], [0.83, 5.18, 22.48], [0.0, 2.89, 22.92], [3.1, 5.99, 22.92], [3.92, 3.7, 23.37], [5.37, 0.6, 23.37], [2.26, 0.63, 25.1], [0.82, 3.73, 25.1], [0.01, 1.46, 25.54], [3.08, 4.55, 25.52], [3.92, 2.26, 25.95], [5.35, 5.36, 25.95], [2.29, 5.33, 27.78], [0.93, 2.13, 27.89], [6.17, 6.12, 28.08], [3.17, 3.03, 28.13], [3.97, 0.79, 28.65], [5.37, 3.91, 28.51], [4.42, 1.24, 54.56], [6.03, 2.85, 53.32], [2.88, 2.79, 53.35], [2.82, 5.84, 53.32], [5.96, 5.9, 53.35], [4.42, 4.34, 51.73], [1.33, 1.24, 51.73], [5.97, 5.9, 50.15], [2.87, 5.88, 50.15], [2.88, 2.79, 50.15], [5.97, 2.8, 50.15], [4.42, 1.24, 48.57], [1.32, 4.34, 48.57], [5.97, 2.79, 46.99], [2.87, 2.79, 46.99], [2.87, 5.89, 46.99], [5.97, 5.89, 46.99], [4.42, 4.34, 45.41], [1.32, 1.24, 45.41], [5.97, 5.89, 43.83], [2.87, 5.89, 43.83], [2.87, 2.79, 43.83], [5.97, 2.79, 43.83], [4.42, 1.24, 42.25], [1.32, 4.34, 42.25], [5.97, 2.79, 40.67], [2.87, 2.79, 40.67], [2.87, 5.89, 40.67], [5.97, 5.89, 40.67], [4.42, 4.34, 39.08], [1.32, 1.24, 39.08], [5.97, 5.89, 37.5], [2.87, 5.89, 37.5], [2.87, 2.79, 37.5], [5.97, 2.79, 37.5], [4.42, 1.24, 35.92], [1.32, 4.34, 35.92], [5.97, 2.8, 34.4], [2.88, 2.78, 34.31], [2.87, 5.88, 34.38], [5.96, 5.9, 34.31], [4.39, 4.35, 32.75], [1.34, 1.19, 32.76], [5.78, 6.03, 31.01], [2.69, 5.68, 31.28], [3.01, 2.57, 30.99], [6.06, 2.87, 31.39], [1.21, 4.25, 29.68]], "largest_force_eV_per_A": 0.06}, "notes_on_the_results": {"warnings": ["Alone, the slab of RuAs₂ has states deep in its gap, as a face that isn't fully reconstructed does. Its bare levels, the dipole and the work may therefore be far from a real surface's, and so may the line-up where the crystals hardly bond.", "The slab of HoNiSb carries a field, by which its levels are put 0.19 eV higher at the interface than in its middle. The values are less sure for that.", "Alone, the slab of HoNiSb has states deep in its gap, as a face that isn't fully reconstructed does. Its bare levels, the dipole and the work may therefore be far from a real surface's, and so may the line-up where the crystals hardly bond."]}, "run_times": ["structure search with the learned potential PET-MAD and D3 (102 atoms): 204 s on 16 vCPUs (AMD EPYC).", "r²SCAN+rVV10 potentials and edges of a bulk crystal in our DFT code, 2 runs (3 to 6 atoms): 6 to 9 s each on 16 vCPUs (AMD EPYC).", "HSE06 band edges of a bulk crystal in our DFT code (6 atoms): 8 s on 16 vCPUs (AMD EPYC).", "HSE06 band edges of a bulk crystal in our DFT code (3 atoms): 23 s on 16 vCPUs (AMD EPYC).", "r²SCAN+rVV10 relaxation of a slab in our DFT code, 3 runs (48 to 102 atoms): 146 to 716 s each on 16 vCPUs (Intel Xeon).", "r²SCAN+rVV10 single point of a slab in our DFT code, 3 runs (48 to 102 atoms): 51 to 385 s each on 16 vCPUs (Intel Xeon)."]}